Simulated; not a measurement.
{"material": "Im-3m Ta(110) on P4₂/mnm SnO₂(100)", "family": "metals on semiconductors and insulators", "design": {"substrate": "SnO2", "film": "Ta", "fit": 1}, "method": "One abrupt interface between two stoichiometric slabs in vacuum, at 0 K, with the film strained to the substrate. Indices are on the axes of each space group's standard setting. Each crystal was relaxed beforehand in r²SCAN+rVV10 in VASP. The learned potential PET-MAD ranked its faces and endings, and with D3 chose the arrangement, and but for magnetic metals and some other magnets set the film's thinning and inner displacements and each slab's far face, which DFT holds as they are. r²SCAN+rVV10 in our DFT code (PAW, 480 eV, dipole correction) relaxed up to 6 Å on each side of the interface, and the same atoms of each slab alone, for up to three pairs of endings. The values are those of the pair with the highest work of separation less the cost of its two cuts, which is the potential's less what the bare slabs gain in DFT. Band edges are those of the unstrained bulk crystals in HSE06, plus any spin–orbit shift from r²SCAN in VASP, lined up by the atoms' potentials in each slab's middle, and followed to the interface along any field there.", "check_against_measurements": {"summary": "The barriers were compared with published measurements on 249 pairs, whatever face was measured and with a pair's two barriers related by its measured gap, and were 0.45 eV off for electrons and 0.53 for holes (root mean square), with the largest misses on wide gaps. Their differences between two substrates under one metal beat predicting none, though for electrons only narrowly without the gaps of over 5 eV, but those between two metals on one substrate didn't: they were 0.44 eV off against 0.38, though 70% of those measured at 0.2 eV or more had the right sign. The works were compared with those of 62 pairs, mostly from liquid drops on ceramics or glass and then raised by 28% (the median by which the solid metals' calculated surface energies exceed their liquids' measured surface tensions), and were 0.76 J/m² too high on average, most of all on nitrides, SiC and diamond, and their differences were worse than predicting none (1.04 against 0.54 J/m²). The dipole is unchecked. Where two metals' barriers were calculated to differ by 0.65 eV or more, the measured difference was typically a third of that, so a ranking of metals is the calculation's, and may not hold in real contacts. The 25 electron barriers that were calculated at 0.6 eV or less, with 1.5 eV or more for holes, were 0.5 eV too low on average. About a fifth of the library was added after this comparison: most of its magnets, ordered alloys and semimetals, every crystal of over 24 atoms, and those with Pr, Nd or a noble gas. Eleven electron barriers with those metals, seven of them Cr's, were then 0.77 eV off, or 0.43 without Cr on BN, which was 2.2 eV too low. Three more were stopped unfinished.", "properties": {"electron barrier": {"bar": "missed, with an error in a change of substrate of 0.63 eV, against a bar of 0.40 and 1.31 for predicting no change", "least_change_taken_as_resolved": "0.65 eV"}, "hole barrier": {"bar": "missed, with an error in a change of substrate of 0.80 eV, against a bar of 0.40 and 1.71 for predicting no change", "least_change_taken_as_resolved": "0.8 eV"}}, "failed": {"a barrier's change between two metals on one substrate": "an error of 0.44 eV, against a bar of 0.40 and 0.38 for predicting no change", "work of separation": "an error in a change of 1.04 J/m², against a bar of 0.45 and 0.54 for predicting no change"}}, "known_limit": "Against measurements of liquid metals on crystals with a gap, this method's works of separation did worse than predicting no change. They are those of ideal, clean faces, and can be many times the measured ones, above all on diamond, SiC and nitrides.", "warnings": ["Nothing tests how far the two crystals would react in time, or whether this interface could be grown. Other faces, endings or oxygen contents can give very different values."], "caution": "Some of these results are doubtful; see the notes after them.", "substrate": {"formula": "SnO2", "space_group": "P4_2/mnm", "lattice_lengths_A": [4.752, 4.752, 3.205], "face": "(100)", "cells_in_the_ending": 1, "outer_planes_before_relaxing": "O, Sn at 0.9 Å, O at 1.8 Å, O at 2.4 Å", "on_the_relaxed_bare_face": "each element's outermost atom lies at a depth of 0.0 Å for O and 1.0 Å for Sn", "hse06_gap_eV": 2.85, "r2scan_rvv10_gap_without_spin_orbit_coupling_eV": 1.75, "spin_orbit_coupling_included": true, "bare_ionisation_energy_eV": 9.28, "bare_electron_affinity_eV": 6.43}, "film": {"formula": "Ta", "space_group": "Im-3m", "lattice_lengths_A": [3.294, 3.294, 3.294], "face": "(110)", "cells_in_the_ending": 1, "outer_planes_before_relaxing": "Ta, Ta at 2.3 Å", "note": "The lattice lengths are the unstrained crystal's, and the bare levels the strained film's.", "bare_work_function_eV": 4.98}, "fit": "2 cells of Ta(110) on 1 of SnO₂(100), with [001] along [001], in 15.2 Å² and 34 atoms; the film is strained by +2.0% and −2.7% in the plane and +0.8% along its normal", "values": {"electron_barrier_eV": -0.56, "hole_barrier_eV": 3.41, "work_of_separation_J_per_m2": 4.76, "shortest_distance_across_A": 1.96, "interface_dipole_eV": -0.9}, "standard_errors": {"electron_barrier_eV": 0.56, "hole_barrier_eV": 0.56, "interface_dipole_eV": 0.56}, "definitions": {"electron_barrier_eV": "The substrate's conduction edge less the Fermi level.", "hole_barrier_eV": "The Fermi level less the substrate's valence edge.", "work_of_separation_J_per_m2": "The energy to part the interface into two relaxed slabs, with the film still strained.", "shortest_distance_across_A": "The shortest distance between an atom of the substrate and one of the film.", "interface_dipole_eV": "How far joining raises the film's levels against the substrate's, from where a common vacuum level puts them.", "standard_errors": "Rough allowances for tied endings, a field in a slab, charge in r²SCAN's bands or a semimetal's gap on the k-mesh. They aren't statistical, and leave out the method's own error."}, "search": ["the learned potential PET-MAD, with D3's dispersion, relaxed 32 placings, and has a work of separation of 4.74 J/m² for this one", "SnO₂ ends, before relaxing and in one cell of its face, in O, Sn at 0.9 Å, O at 1.8 Å, O at 2.4 Å"], "other_endings": [], "bonding": "shortest distance across 1.96 Å (Ta–O, the film's atom first); contacts within 1.17 times their covalent radii and 0.7 Å of both atoms' shortest: Ta–O 19.7 per nm² at 1.96–2.19 Å, Ta–Sn 6.6 per nm² at 2.89 Å", "structure": {"cell_A": [[3.205, 0.0, 0.0], [0.0, 4.752, 0.0], [0.0, 0.0, 43.2]], "symbols": "O Sn O O Sn O O Sn O O Sn O O Sn O O Sn O O Sn O O Sn O Ta Ta Ta Ta Ta Ta Ta Ta Ta Ta", "substrate_atoms": 24, "positions_from_the_learned_potential_A": [[3.2, 1.73, 6.75], [1.6, 2.32, 7.79], [0.0, 3.43, 8.65], [1.6, 0.97, 9.3], [3.2, 0.01, 10.19], [1.6, 3.82, 11.1], [0.0, 1.45, 11.65], [1.6, 2.38, 12.56], [0.0, 3.3, 13.48], [1.6, 0.92, 14.01], [0.0, 0.0, 14.94], [1.6, 3.83, 15.86], [0.0, 1.45, 16.39], [1.6, 2.38, 17.31], [0.0, 3.3, 18.24], [1.6, 0.92, 18.76], [0.0, 0.0, 19.69], [1.6, 3.87, 20.67], [0.0, 1.46, 21.15], [1.6, 2.37, 22.05], [0.0, 3.21, 23.08], [1.61, 0.87, 23.49], [0.0, 0.02, 24.42], [1.6, 2.55, 25.96], [3.2, 3.51, 36.45], [1.6, 3.52, 34.22], [0.0, 3.51, 31.85], [1.61, 3.5, 29.46], [0.0, 3.49, 27.05], [1.6, 1.14, 36.45], [0.0, 1.14, 34.22], [1.6, 1.14, 31.85], [0.0, 1.13, 29.51], [1.6, 1.1, 27.27]], "relaxed_positions_A": [[3.2, 1.73, 6.75], [1.6, 2.32, 7.79], [0.0, 3.43, 8.65], [1.6, 0.97, 9.3], [3.2, 0.01, 10.19], [1.6, 3.82, 11.1], [0.0, 1.45, 11.65], [1.6, 2.38, 12.56], [0.0, 3.3, 13.48], [1.6, 0.92, 14.01], [0.0, 0.0, 14.94], [1.6, 3.83, 15.86], [0.0, 1.45, 16.39], [1.6, 2.38, 17.31], [0.0, 3.3, 18.24], [1.6, 0.92, 18.76], [0.0, 0.0, 19.69], [1.6, 3.85, 20.64], [-0.0, 1.46, 21.14], [1.6, 2.37, 22.06], [-0.0, 3.23, 23.07], [1.6, 0.84, 23.47], [0.0, 0.02, 24.45], [1.6, 2.54, 25.92], [3.2, 3.6, 36.46], [1.6, 3.6, 34.23], [0.0, 3.6, 31.86], [1.6, 3.55, 29.47], [0.0, 3.51, 27.06], [1.6, 1.22, 36.46], [0.0, 1.23, 34.23], [1.6, 1.22, 31.86], [0.0, 1.18, 29.52], [1.6, 1.12, 27.27]], "largest_force_eV_per_A": 0.032}, "notes_on_the_results": {"warnings": ["The Fermi level has reached r²SCAN's own conduction band, whose carriers hold it back, so the barriers are less sure. The edges are read just behind the relaxed atoms.", "A negative barrier's size isn't reliable, since the edges were corrected after the charge had settled, and the k-mesh misses the band's extremum. It means that there is little or no barrier, and that the other is about the gap.", "The joined cell has rearranged, moving an atom of O in SnO₂ by 1.4 Å, and another search could end elsewhere.", "The crystals have begun to react or mix, and the values include that. These atoms have lost at least half of their shortest bonds to their own crystal, and are bonded to the other: 1 O of SnO₂ (from Sn to Ta)."]}, "run_times": ["structure search with the learned potential PET-MAD and D3 (34 atoms): 72 s on 16 vCPUs (Intel Xeon).", "r²SCAN+rVV10 potentials and edges of a bulk crystal in our DFT code (6 atoms): 6 s on 16 vCPUs (Intel Xeon).", "HSE06 band edges of a bulk crystal in our DFT code (6 atoms): 5 s on 16 vCPUs (AMD EPYC).", "r²SCAN+rVV10 relaxation of a slab in our DFT code, 3 runs (10 to 34 atoms): 23 to 86 s each on 16 vCPUs (AMD EPYC).", "r²SCAN+rVV10 single point of a slab in our DFT code, 3 runs (10 to 34 atoms): 16 to 85 s each on 16 vCPUs (AMD EPYC, Intel Xeon)."]}